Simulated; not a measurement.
{"series": "Pairs of an interstitial N with a defect on a site of C in 4H-SiC, at the charge +2", "what_changes": "the partner", "about": "These values are gathered from the members' own records, and the series may have further members that aren't given here. A pair of members is compared in the methods that have both. The methods disagree on it if two put it in opposite orders, each by more than any stated margin, and it's otherwise too close to tell if one is within that margin. Signs are counted likewise. A percentage is null where the mean size is within the margin. Agreement between methods doesn't show that they're right.", "quantities": [{"quantity": "the relaxation volume with the Fermi level tied to the conduction band's edge, in Å³", "methods_and_checks": ["Plane-wave PAW DFT, from supercells' stresses, with each method on its own lattice. Against measurements, and as a share of their mean size, HSE06 missed the volumes of 12 dopants in Si, Ge, GaAs and diamond by 20% on average, the pressure shifts of 16 levels in Si, Ge, GaAs and InP by 19%, and the traceless dipoles of 6 defects in Si and diamond by 26%, with every clear sign right. Most of those levels' shifts are largely the band's own. No other host was checked, and so no oxide or nitride."], "members": [{"member": "N on a site of C", "note": "In the search this pair lay above its separated parts at every Fermi level, so it isn't bound, and would last only while they can't move.", "HSE06": 8.2, "DD-r²SCAN": 8.4, "r²SCAN": 8.6}, {"member": "P on a site of C", "note": "At the charge +2 the two parts aren't bonded to each other, but lie on opposite sides of one Si. At the charge +1 the two parts aren't bonded to each other, but lie on opposite sides of one Si. At the charge 0 the two parts aren't bonded to each other, but lie on opposite sides of one Si.", "HSE06": 21.7, "DD-r²SCAN": 21.9, "r²SCAN": 22.1}], "agreement": {"margin": 0.7, "all methods": {"on_each_member's_sign": {"agree": 2, "disagree": 0}, "on_each_pair's_order": {"agree": 1, "disagree": 0}}, "DD-r²SCAN against HSE06": {"on_each_member's_sign": {"agree": 2, "disagree": 0}, "on_each_pair's_order": {"agree": 1, "disagree": 0}, "mean_difference": 0.2, "mean_absolute_difference_as_percent_of_the_mean_size": 1.3, "mean_absolute_difference_in_changes_between_members_as_percent_of_their_mean_size": 0.0}, "r²SCAN against HSE06": {"on_each_member's_sign": {"agree": 2, "disagree": 0}, "on_each_pair's_order": {"agree": 1, "disagree": 0}, "mean_difference": 0.4, "mean_absolute_difference_as_percent_of_the_mean_size": 2.7, "mean_absolute_difference_in_changes_between_members_as_percent_of_their_mean_size": 0.0}}}]}